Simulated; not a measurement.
{"formula": "Y3PtAl5", "space_group": "P-62m", "property": "orbital make-up of the electronic states", "method": {"name": "r²SCAN, with Löwdin's projections of the states", "program": "our DFT code", "known_error": "In our tests on 61 crystals, our DFT code and VASP agreed within 0.05 eV on a centre and 1 point on a share nine times in ten, but another choice of orbitals often changes a share by 10 to 60% of itself, and typically moves a centre by 0.1 eV, or by 0.3 for an early metal's d and 0.7 for a metal's p."}, "notes": ["Our DFT code projects the states on free atoms' orbitals, made orthogonal by Löwdin's method, and our own script averages over energy, so counts and shares are approximate.", "A shell's centre is the mean energy of the middle 80% of its filled states, over all its element's atoms, and its marks are the means around their 10% and 90% points. Its count includes its share of the bonds, so a formally empty shell has one too.", "Energies are from the Fermi level, and states are counted down to −12 eV, or −17 for Y 4d and Al 3p. A shell may have gaps between its marks, so its centre is a mean and needn't be a level. Weight in a distant band can pull a mark far out, and the centre too.", "Densities of states are of both spins, and are converged to about 5%, except beside narrow peaks and in dips. Those at the Fermi level are averaged over about 0.1 eV, so beside a steep edge they take in its tail.", "The rest of the states lies in shells that aren't named, such as most elements' outer s, or in no orbital, as between the atoms. Most metals' empty p shells aren't projected on, so their neighbours' counts and shares take in part of that weight.", "The d shell of Y is wide enough to take in part of the neighbours' states, so its weight in the filled states and at the Fermi level can be too high.", "These states are calculated without spin–orbit coupling, which would split Pt 5d."], "structure": {"cell": {"a": 7.029, "c": 4.326}, "sites": [["Y", "3f", 0.4136, 0, 0], ["Pt", "1a", 0, 0, 0], ["Al", "2d", "1/3", "2/3", 0.5], ["Al", "3g", 0.7685, 0, 0.5]], "relaxed_in": "r²SCAN", "starting_structure": "a guess, made by putting other elements into another crystal's structure, and relaxing or resizing it with learned potentials"}, "values": {"filled_shells": {"Y 4d": {"electrons_per_atom": 2.1, "centre_eV": -2.12, "lower_mark_eV": -5.5, "upper_mark_eV": -0.5}, "Pt 5d": {"electrons_per_atom": 8.9, "centre_eV": -3.94, "lower_mark_eV": -5.1, "upper_mark_eV": -2.5}, "Al 3p": {"electrons_per_atom": 2.3, "centre_eV": -2.7, "lower_mark_eV": -6.3, "upper_mark_eV": -0.8}}, "states_at_the_fermi_level_per_eV_per_atom": 0.27, "mean_states_per_eV_per_atom_in_ranges_from_the_fermi_level": {"−1.5 to 0 eV": 0.58, "−0.3 to 0 eV": 0.25, "0 to 0.3 eV": 0.28, "0 to 1.5 eV": 0.43}, "shares_at_the_fermi_level_percent": {"Y 4d": 55, "Al 3p": 32, "Pt 5d": 4, "the rest": 9}, "states_at_the_fermi_level_per_eV_per_atom_of_its_element": {"Y 4d": 0.44, "Pt 5d": 0.097, "Al 3p": 0.15}}, "ground_state": {"method": "r²SCAN", "program": "our DFT code", "energy_above_hull_meV_per_atom": 0, "magnetic_order": "none"}, "notes_on_the_results": {"notes": ["Within 1.5 eV of the Fermi level the density of states, per eV and atom and averaged over about 0.1 eV, is highest (1.17) at −0.95 eV. It stays above half of that from −1.28 to −0.68 eV. Within 1.5 eV of the Fermi level it is lowest (0.25) at −0.20 eV."]}, "run_times": {"this_property": ["Our DFT code, r²SCAN single point with density of states (9 atoms, 288 k-points, 1,815-point k-mesh for the density of states): 14 s on 16 vCPUs (AMD EPYC)."]}}